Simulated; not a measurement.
{"material": "P4/mbm V₃B₂(100) on Fm-3m GeTe(100)", "family": "metals on semiconductors and insulators", "design": {"substrate": "GeTe Fm-3m", "film": "V3B2", "fit": 1}, "method": "One abrupt interface between two stoichiometric slabs in vacuum, at 0 K, with the film strained to the substrate. Indices are on the axes of each space group's standard setting. Each crystal was relaxed beforehand in r²SCAN+rVV10 in VASP. The learned potential PET-MAD ranked its faces and endings, and with D3 chose the arrangement, and but for magnetic metals and some other magnets set the film's thinning and inner displacements and each slab's far face, which DFT holds as they are. r²SCAN+rVV10 in our DFT code (PAW, 480 eV, dipole correction) relaxed up to 6 Å on each side of the interface, and the same atoms of each slab alone, for up to three pairs of endings. The values are those of the pair with the highest work of separation less the cost of its two cuts, which is the potential's less what the bare slabs gain in DFT. Band edges are those of the unstrained bulk crystals in HSE06, plus any spin–orbit shift from r²SCAN in VASP, lined up by the atoms' potentials in each slab's middle, and followed to the interface along any field there.", "check_against_measurements": {"summary": "The barriers were compared with published measurements on 249 pairs, whatever face was measured and with a pair's two barriers related by its measured gap, and were 0.45 eV off for electrons and 0.53 for holes (root mean square), with the largest misses on wide gaps. Their differences between two substrates under one metal beat predicting none, though for electrons only narrowly without the gaps of over 5 eV, but those between two metals on one substrate didn't: they were 0.44 eV off against 0.38, though 70% of those measured at 0.2 eV or more had the right sign. The works were compared with those of 62 pairs, mostly from liquid drops on ceramics or glass and then raised by 28% (the median by which the solid metals' calculated surface energies exceed their liquids' measured surface tensions), and were 0.76 J/m² too high on average, most of all on nitrides, SiC and diamond, and their differences were worse than predicting none (1.04 against 0.54 J/m²). The dipole is unchecked. Where two metals' barriers were calculated to differ by 0.65 eV or more, the measured difference was typically a third of that, so a ranking of metals is the calculation's, and may not hold in real contacts. The 25 electron barriers that were calculated at 0.6 eV or less, with 1.5 eV or more for holes, were 0.5 eV too low on average. About a fifth of the library was added after this comparison: most of its magnets, ordered alloys and semimetals, every crystal of over 24 atoms, and those with Pr, Nd or a noble gas. Eleven electron barriers with those metals, seven of them Cr's, were then 0.77 eV off, or 0.43 without Cr on BN, which was 2.2 eV too low. Three more were stopped unfinished.", "properties": {"electron barrier": {"bar": "missed, with an error in a change of substrate of 0.63 eV, against a bar of 0.40 and 1.31 for predicting no change", "least_change_taken_as_resolved": "0.65 eV"}, "hole barrier": {"bar": "missed, with an error in a change of substrate of 0.80 eV, against a bar of 0.40 and 1.71 for predicting no change", "least_change_taken_as_resolved": "0.8 eV"}}, "failed": {"a barrier's change between two metals on one substrate": "an error of 0.44 eV, against a bar of 0.40 and 0.38 for predicting no change", "work of separation": "an error in a change of 1.04 J/m², against a bar of 0.45 and 0.54 for predicting no change"}}, "known_limit": "Against measurements of liquid metals on crystals with a gap, this method's works of separation did worse than predicting no change. They are those of ideal, clean faces, and can be many times the measured ones, above all on diamond, SiC and nitrides. Our DFT code often warns that a k-mesh, which is shifted off Γ, lacks the crystal's symmetry. For 107 bulk crystals with that warning, the HSE06 gaps were within 0.1 eV of VASP's. Its effect on the slabs is untested.", "warnings": ["Spin–orbit coupling may close or invert GeTe's gap, which these edges don't allow for, so they may be out by a few tenths of an eV.", "Nothing tests how far the two crystals would react in time, or whether this interface could be grown. Other faces, endings or oxygen contents can give very different values."], "caution": "Some of these results are doubtful; see the notes after them.", "substrate": {"formula": "GeTe", "space_group": "Fm-3m", "lattice_lengths_A": [5.945, 5.945, 5.945], "face": "(100)", "cells_in_the_ending": 1, "outer_planes_before_relaxing": "GeTe, GeTe at 3.0 Å", "on_the_relaxed_bare_face": "each element's outermost atom lies at a depth of 0.0 Å for Te and 0.2 Å for Ge", "hse06_gap_eV": 0.28, "r2scan_rvv10_gap_without_spin_orbit_coupling_eV": 0.12, "spin_orbit_coupling_included": true, "bare_ionisation_energy_eV": 4.3, "bare_electron_affinity_eV": 4.02}, "film": {"formula": "V3B2", "space_group": "P4/mbm", "lattice_lengths_A": [5.698, 5.698, 3.003], "face": "(100)", "cells_in_the_ending": 1, "outer_planes_before_relaxing": "V, B at 0.6 Å, V at 1.0 Å, V at 1.8 Å", "on_the_relaxed_bare_face": "each element's outermost atom lies at a depth of 0.0 Å for V and 0.7 Å for B", "note": "The lattice lengths are the unstrained crystal's, and the bare levels the strained film's.", "bare_work_function_eV": 3.66}, "fit": "2 cells of V₃B₂(100) on 2 of GeTe(100), with [001] along [001], in 35.3 Å² and 72 atoms; the film is strained by +4.3% and −1.0% in the plane and −0.3% along its normal", "values": {"electron_barrier_eV": 0.24, "hole_barrier_eV": 0.04, "work_of_separation_J_per_m2": 3.64, "shortest_distance_across_A": 2.12, "interface_dipole_eV": -0.59}, "standard_errors": {"electron_barrier_eV": 0.2, "hole_barrier_eV": 0.2, "interface_dipole_eV": 0.2}, "definitions": {"electron_barrier_eV": "The substrate's conduction edge less the Fermi level.", "hole_barrier_eV": "The Fermi level less the substrate's valence edge.", "work_of_separation_J_per_m2": "The energy to part the interface into two relaxed slabs, with the film still strained.", "shortest_distance_across_A": "The shortest distance between an atom of the substrate and one of the film.", "interface_dipole_eV": "How far joining raises the film's levels against the substrate's, from where a common vacuum level puts them.", "standard_errors": "Rough allowances for tied endings, a field in a slab, charge in r²SCAN's bands or a semimetal's gap on the k-mesh. They aren't statistical, and leave out the method's own error."}, "search": ["the learned potential PET-MAD, with D3's dispersion, relaxed 30 placings of 3 pairs of endings, and has a work of separation of 3.56 J/m² for this one", "GeTe ends, before relaxing and in one cell of its face, in GeTe, GeTe at 3.0 Å", "V₃B₂ ends, before relaxing and in one cell of its face, in V, B at 0.6 Å, V at 1.0 Å, V at 1.8 Å"], "other_endings": ["in the same DFT with V₃B₂ ending in V, B at 0.4 Å, V at 1.0 Å, B at 1.6 Å, which ranks 0.81 J/m² behind: electron barrier 0.54 eV, hole barrier −0.26 eV, dipole −0.31 eV and work of separation 3.00 J/m², with a bare work function of 4.25 eV for V₃B₂ and B–Ge nearest across (its joined cell's furthest atom, of Te, moved 1.94 Å; less sure, for charge in r²SCAN's own bands, a negative barrier and a rearranged joined cell)", "in the same DFT with V₃B₂ ending in B, V at 0.4 Å, V at 1.2 Å, B at 1.6 Å, which ranks 1.48 J/m² behind: electron barrier 0.56 eV, hole barrier −0.28 eV, dipole +0.16 eV and work of separation 2.19 J/m², with a bare work function of 4.74 eV for V₃B₂ and B–Ge nearest across (its joined cell's furthest atom, of Te, moved 2.30 Å; less sure, for charge in r²SCAN's own bands, a negative barrier and a rearranged joined cell)"], "bonding": "shortest distance across 2.12 Å (B–Ge, the film's atom first); contacts within 1.17 times their covalent radii and 0.7 Å of both atoms' shortest: B–Ge 11.3 per nm² at 2.12 Å, V–Ge 14.1 per nm² at 2.46–2.72 Å, V–Te 14.1 per nm² at 2.70–2.82 Å", "structure": {"cell_A": [[4.204, 4.204, 0.0], [-4.204, 4.204, 0.0], [0.0, 0.0, 48.0]], "symbols": "Ge Te Ge Te Ge Te Ge Te Ge Te Ge Te Ge Te Ge Te Ge Te Ge Te Ge Te Ge Te Ge Te Ge Te Ge Te Ge Te B V V B V B V V B V B V V B V B V V B V B V V B V B V V B V B V V B V B V V B V", "substrate_atoms": 32, "positions_from_the_learned_potential_A": [[2.1, 2.27, 7.56], [0.0, 8.29, 7.38], [-0.0, 0.09, 10.22], [-2.1, 6.2, 10.34], [2.1, 2.1, 13.36], [0.0, 0.0, 13.36], [0.0, 0.0, 16.33], [2.1, 2.1, 16.33], [2.1, 2.1, 19.31], [0.0, 0.0, 19.31], [0.0, 0.0, 22.28], [2.1, 2.1, 22.28], [-2.08, 6.07, 25.2], [-0.01, 0.04, 25.22], [3.67, 4.71, 29.51], [-2.06, 6.24, 28.07], [-2.1, 2.27, 7.56], [0.0, 4.08, 7.38], [-0.0, 4.3, 10.22], [2.1, 6.2, 10.34], [2.1, 6.31, 13.36], [0.0, 4.2, 13.36], [-0.0, 4.2, 16.33], [2.1, 6.31, 16.33], [2.1, 6.31, 19.31], [-0.0, 4.2, 19.31], [-0.0, 4.2, 22.28], [2.1, 6.31, 22.28], [2.12, 6.1, 25.1], [0.02, 4.23, 25.22], [0.22, 3.94, 28.89], [1.91, 6.48, 28.29], [1.5, 4.79, 40.62], [1.52, 2.66, 40.38], [-0.49, 4.67, 39.72], [-0.67, 6.95, 39.3], [1.94, 4.34, 38.6], [0.3, 5.98, 38.08], [-1.94, 6.12, 37.61], [0.14, 4.04, 36.85], [2.41, 3.88, 36.44], [-0.16, 6.44, 35.83], [1.48, 4.8, 35.19], [1.63, 2.55, 34.8], [-0.47, 4.65, 34.02], [-0.62, 6.9, 33.63], [1.95, 4.36, 33.0], [0.32, 5.98, 32.33], [-1.92, 6.1, 31.98], [0.15, 4.03, 31.32], [2.4, 3.8, 30.93], [-0.22, 6.46, 30.03], [-0.61, 2.68, 40.62], [3.62, 4.76, 40.38], [1.61, 6.77, 39.72], [-2.77, 4.85, 39.3], [-0.16, 2.24, 38.6], [-1.8, 3.88, 38.08], [0.16, 8.22, 37.61], [2.24, 6.14, 36.85], [0.31, 1.77, 36.44], [-2.26, 4.34, 35.83], [-0.62, 2.7, 35.19], [3.73, 4.65, 34.8], [1.63, 6.76, 34.02], [-2.72, 4.8, 33.63], [-0.18, 2.23, 33.0], [-1.8, 3.86, 32.33], [0.18, 8.2, 31.99], [2.27, 6.11, 31.18], [0.38, 1.78, 30.93], [-2.29, 4.41, 30.04]], "relaxed_positions_A": [[2.1, 2.27, 7.56], [0.0, 8.29, 7.38], [-0.0, 0.09, 10.22], [-2.1, 6.2, 10.34], [2.1, 2.1, 13.36], [0.0, 0.0, 13.36], [0.0, 0.0, 16.33], [2.1, 2.1, 16.33], [2.1, 2.1, 19.31], [0.0, 0.0, 19.31], [0.0, 0.0, 22.28], [2.1, 2.1, 22.28], [-2.37, 6.24, 25.06], [-0.02, 0.01, 25.22], [3.68, 4.71, 29.57], [-1.58, 5.76, 27.92], [-2.1, 2.27, 7.56], [0.0, 4.08, 7.38], [-0.0, 4.3, 10.22], [2.1, 6.2, 10.34], [2.1, 6.31, 13.36], [0.0, 4.2, 13.36], [0.0, 4.2, 16.33], [2.1, 6.31, 16.33], [2.1, 6.31, 19.31], [0.0, 4.2, 19.31], [0.0, 4.2, 22.28], [2.1, 6.31, 22.28], [2.02, 6.12, 25.1], [0.02, 4.2, 25.22], [1.23, 2.96, 29.54], [1.91, 6.49, 28.55], [1.45, 4.84, 40.73], [1.47, 2.71, 40.49], [-0.54, 4.72, 39.84], [-0.71, 7.0, 39.41], [1.89, 4.4, 38.72], [0.25, 6.04, 38.19], [-1.99, 6.17, 37.72], [0.09, 4.1, 36.96], [2.36, 3.93, 36.55], [-0.21, 6.5, 35.94], [1.43, 4.86, 35.3], [1.59, 2.6, 34.9], [-0.53, 4.71, 34.14], [-0.67, 6.96, 33.74], [1.88, 4.41, 33.11], [0.27, 6.04, 32.44], [-1.97, 6.16, 32.08], [0.07, 4.12, 31.37], [2.4, 3.89, 31.05], [-0.26, 6.49, 30.17], [-0.65, 2.74, 40.73], [3.57, 4.81, 40.49], [1.56, 6.83, 39.84], [-2.82, 4.9, 39.41], [-0.21, 2.29, 38.72], [-1.85, 3.93, 38.19], [0.11, 8.28, 37.72], [2.19, 6.2, 36.96], [0.26, 1.83, 36.55], [-2.31, 4.39, 35.94], [-0.67, 2.76, 35.3], [3.68, 4.71, 34.91], [1.58, 6.81, 34.14], [-2.77, 4.85, 33.74], [-0.22, 2.31, 33.11], [-1.85, 3.92, 32.44], [0.14, 8.25, 32.11], [2.22, 6.17, 31.34], [0.3, 1.79, 31.05], [-2.3, 4.45, 30.17]], "largest_force_eV_per_A": 0.016}, "notes_on_the_results": {"warnings": ["The Fermi level has reached r²SCAN's own valence band, whose carriers hold it back, so the barriers are less sure. The edges are read just behind the relaxed atoms.", "The joined cell has rearranged, moving an atom of Ge in GeTe by 2.2 Å, and another search could end elsewhere."]}, "run_times": ["structure search with the learned potential PET-MAD and D3 (72 atoms): 193 s on 16 vCPUs (AMD EPYC).", "r²SCAN+rVV10 potentials and edges of a bulk crystal in our DFT code (2 atoms): 3 s on 16 vCPUs (AMD EPYC).", "HSE06 band edges of a bulk crystal in our DFT code (2 atoms): 5 s on 16 vCPUs (AMD EPYC).", "r²SCAN+rVV10 relaxation of a slab in our DFT code, 7 runs (32 to 72 atoms): 32 to 314 s each on 16 vCPUs (AMD EPYC, Intel Xeon).", "r²SCAN+rVV10 single point of a slab in our DFT code, 7 runs (32 to 72 atoms): 25 to 215 s each on 16 vCPUs (AMD EPYC, Intel Xeon)."]}